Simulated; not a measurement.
{"material": "amorphous Si₈₇Al₁₃ oxide", "family": "silicate, aluminate and oxynitride glasses", "design": {"Al": 13, "Mg": 0, "Sr": 0, "La": 0, "Y": 0, "Sc": 0, "Ta": 0, "Ti": 0, "nitrogen": 0}, "nominal_atomic_percent": {"Si": 29.64, "Al": 4.43, "O": 65.93}, "method": "One small cell of this glass, which a learned potential quenched from the melt. r²SCAN in the DFT code relaxed the atoms without spin, in a cell whose volume the potential had set, and HSE06 was run on the result. A gap lies between a cell's highest filled and lowest empty levels at Γ, so tail and defect states count. The formation energy is from the elements' crystals and O₂ and N₂ molecules, with no correction. The quench is many orders of magnitude faster than any real melt's, and the glass has no hydrogen or pores, so a deposited film may be denser or lighter. This composition may crystallise or unmix when it is really melted.", "check_against_measurements": "None of these values has been checked against measurements.", "atoms_in_the_cell": {"Al": 4, "O": 54, "Si": 24}, "shows_crystalline_order": false, "formation_energy_ev_per_atom": -2.929, "r2scan_gap_ev": 5.307, "hse06_gap_ev": 6.417, "relaxation": {"converged": true, "steps": 5, "energy_change_ev": -0.067, "largest_force_left_ev_per_angstrom": 0.041}, "structure_from_the_learned_potential": {"cubic_cell_side_angstrom": 10.701, "positions_angstrom": {"Al": [[5.946, 3.327, 6.031], [3.188, 5.587, 9.082], [8.915, 3.817, 2.467], [4.62, 1.047, 6.788]], "O": [[4.614, 4.509, 2.027], [8.878, 1.22, 6.713], [4.905, 5.892, 9.309], [7.613, 9.346, 10.04], [3.104, 8.152, 0.22], [0.913, 1.125, 4.743], [9.439, 3.02, 8.457], [6.624, 6.277, 7.421], [5.928, 8.409, 4.728], [4.346, 1.5, 8.443], [2.629, 2.803, 1.116], [0.417, 0.926, 8.001], [2.991, 3.905, 8.66], [9.411, 9.495, 1.281], [5.027, 3.717, 4.361], [4.058, 7.66, 6.355], [4.73, 3.371, 10.388], [6.595, 1.011, 10.649], [1.411, 0.771, 2.321], [3.509, 8.845, 4.061], [9.71, 0.168, 3.408], [7.333, 0.133, 2.275], [2.32, 7.083, 2.564], [0.984, 9.226, 3.689], [4.008, 2.578, 6.108], [2.344, 6.451, 7.848], [1.791, 7.154, 5.183], [4.45, 10.234, 6.089], [10.149, 5.132, 9.749], [8.396, 2.445, 1.44], [0.988, 1.109, 10.501], [2.22, 9.925, 9.18], [3.423, 5.168, 5.778], [2.077, 3.4, 4.376], [0.152, 2.972, 6.245], [5.551, 3.807, 7.859], [3.283, 0.169, 0.663], [9.575, 5.21, 1.604], [7.52, 4.726, 9.316], [10.175, 3.268, 3.636], [6.768, 0.125, 8.14], [8.235, 8.719, 3.528], [7.269, 4.336, 3.0], [7.719, 9.795, 5.91], [2.93, 5.465, 0.315], [5.854, 2.242, 2.233], [4.966, 9.702, 9.774], [9.118, 5.438, 7.334], [9.095, 7.342, 10.569], [7.263, 4.41, 5.79], [6.33, 1.557, 6.169], [8.109, 7.085, 5.494], [10.274, 9.646, 9.556], [0.774, 6.835, 0.515]], "Si": [[3.46, 3.726, 5.094], [10.122, 2.043, 7.357], [4.505, 8.832, 5.34], [2.101, 1.251, 0.969], [7.508, 8.488, 4.944], [2.11, 8.071, 3.865], [7.48, 0.46, 6.726], [5.808, 3.742, 2.852], [3.708, 3.983, 0.802], [2.835, 6.602, 6.327], [7.096, 1.514, 1.432], [7.821, 5.787, 6.406], [3.417, 9.651, 10.282], [8.646, 9.976, 2.616], [10.028, 6.088, 0.356], [0.784, 0.023, 9.296], [6.162, 5.262, 8.573], [9.113, 8.953, 10.492], [9.063, 4.573, 8.719], [4.318, 3.039, 8.834], [0.566, 2.74, 4.68], [6.442, 10.409, 9.686], [2.293, 6.947, 0.961], [0.607, 0.109, 3.535]]}}, "structure_relaxed_by_dft": {"cubic_cell_side_angstrom": 10.701, "positions_angstrom": {"Al": [[5.976, 3.324, 6.041], [3.183, 5.572, 9.042], [8.91, 3.823, 2.443], [4.621, 1.047, 6.792]], "O": [[4.592, 4.505, 2.029], [8.872, 1.223, 6.729], [4.893, 5.889, 9.28], [7.61, 9.341, 10.056], [3.095, 8.157, 0.205], [0.914, 1.117, 4.743], [9.44, 3.034, 8.458], [6.616, 6.276, 7.397], [5.936, 8.394, 4.743], [4.346, 1.498, 8.449], [2.626, 2.803, 1.111], [0.411, 0.935, 8.004], [2.981, 3.891, 8.625], [9.406, 9.487, 1.29], [5.028, 3.714, 4.372], [4.057, 7.65, 6.367], [4.717, 3.367, 10.377], [6.574, 0.995, 10.665], [1.416, 0.766, 2.312], [3.515, 8.855, 4.087], [9.713, 0.18, 3.398], [7.326, 0.128, 2.286], [2.343, 7.104, 2.555], [1.002, 9.224, 3.68], [4.011, 2.587, 6.134], [2.314, 6.459, 7.845], [1.802, 7.145, 5.169], [4.46, 10.22, 6.122], [10.162, 5.132, 9.745], [8.372, 2.449, 1.441], [0.989, 1.115, 10.496], [2.213, 9.93, 9.172], [3.427, 5.166, 5.806], [2.069, 3.406, 4.393], [0.136, 2.969, 6.241], [5.567, 3.807, 7.863], [3.29, 0.176, 0.646], [9.573, 5.223, 1.593], [7.531, 4.758, 9.311], [10.164, 3.259, 3.634], [6.776, 0.118, 8.161], [8.24, 8.72, 3.539], [7.254, 4.343, 2.979], [7.717, 9.791, 5.923], [2.934, 5.459, 0.287], [5.836, 2.242, 2.23], [4.962, 9.687, 9.761], [9.124, 5.449, 7.327], [9.104, 7.341, 10.556], [7.292, 4.399, 5.793], [6.328, 1.548, 6.182], [8.13, 7.086, 5.49], [10.267, 9.662, 9.574], [0.785, 6.832, 0.507]], "Si": [[3.455, 3.723, 5.116], [10.113, 2.051, 7.364], [4.516, 8.822, 5.359], [2.102, 1.249, 0.961], [7.519, 8.488, 4.954], [2.128, 8.074, 3.864], [7.482, 0.452, 6.747], [5.798, 3.744, 2.851], [3.706, 3.975, 0.794], [2.828, 6.607, 6.334], [7.083, 1.505, 1.441], [7.826, 5.794, 6.407], [3.414, 9.661, 10.267], [8.643, 9.975, 2.618], [10.032, 6.092, 0.346], [0.775, 0.031, 9.3], [6.171, 5.275, 8.571], [9.115, 8.952, 10.502], [9.07, 4.589, 8.71], [4.323, 3.046, 8.816], [0.555, 2.729, 4.676], [6.442, 10.399, 9.702], [2.302, 6.95, 0.953], [0.611, 0.099, 3.53]]}}, "run_times": ["a learned potential's quench at 7 K/ps in LAMMPS, 4 melts to a run, 4 runs (399 to 402 atoms): 2,742 to 4,187 s each on 4 vCPUs (AMD EPYC, Intel Xeon).", "a learned potential's quench of 6 small cells in LAMMPS (82 atoms): 323 s on 4 vCPUs (Intel Xeon).", "r²SCAN relaxation, 6 runs (80 to 82 atoms): 19 to 41 s each on 16 vCPUs (AMD EPYC, Intel Xeon).", "r²SCAN single point, 6 runs (80 to 82 atoms): 6 to 11 s each on 16 vCPUs (AMD EPYC, Intel Xeon).", "HSE06 single point, 6 runs (80 to 82 atoms): 13 to 27 s each on 16 vCPUs (AMD EPYC, Intel Xeon)."]}